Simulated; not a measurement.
{"material": "Pm-3m Ba₃SnO(111) on Fm-3m CaF₂(111)", "family": "metals on semiconductors and insulators", "design": {"substrate": "CaF2", "film": "Ba3SnO", "fit": 1}, "method": "One abrupt interface between two stoichiometric slabs in vacuum, at 0 K, with the film strained to the substrate. Indices are on the axes of each space group's standard setting. Each crystal was relaxed beforehand in r²SCAN+rVV10 in VASP. The learned potential PET-MAD ranked its faces and endings, and with D3 chose the arrangement, and but for magnetic metals and some other magnets set the film's thinning and inner displacements and each slab's far face, which DFT holds as they are. r²SCAN+rVV10 in our DFT code (PAW, 480 eV, dipole correction) relaxed up to 6 Å on each side of the interface, and the same atoms of each slab alone, for up to three pairs of endings. The values are those of the pair with the highest work of separation less the cost of its two cuts, which is the potential's less what the bare slabs gain in DFT. Band edges are those of the unstrained bulk crystals in HSE06, plus any spin–orbit shift from r²SCAN in VASP, lined up by the atoms' potentials in each slab's middle, and followed to the interface along any field there.", "check_against_measurements": {"summary": "The barriers were compared with published measurements on 249 pairs, whatever face was measured and with a pair's two barriers related by its measured gap, and were 0.45 eV off for electrons and 0.53 for holes (root mean square), with the largest misses on wide gaps. Their differences between two substrates under one metal beat predicting none, though for electrons only narrowly without the gaps of over 5 eV, but those between two metals on one substrate didn't: they were 0.44 eV off against 0.38, though 70% of those measured at 0.2 eV or more had the right sign. The works were compared with those of 62 pairs, mostly from liquid drops on ceramics or glass and then raised by 28% (the median by which the solid metals' calculated surface energies exceed their liquids' measured surface tensions), and were 0.76 J/m² too high on average, most of all on nitrides, SiC and diamond, and their differences were worse than predicting none (1.04 against 0.54 J/m²). The dipole is unchecked. Where two metals' barriers were calculated to differ by 0.65 eV or more, the measured difference was typically a third of that, so a ranking of metals is the calculation's, and may not hold in real contacts. The 25 electron barriers that were calculated at 0.6 eV or less, with 1.5 eV or more for holes, were 0.5 eV too low on average. About a fifth of the library was added after this comparison: most of its magnets, ordered alloys and semimetals, every crystal of over 24 atoms, and those with Pr, Nd or a noble gas. Eleven electron barriers with those metals, seven of them Cr's, were then 0.77 eV off, or 0.43 without Cr on BN, which was 2.2 eV too low. Three more were stopped unfinished.", "properties": {"electron barrier": {"bar": "missed, with an error in a change of substrate of 0.63 eV, against a bar of 0.40 and 1.31 for predicting no change", "least_change_taken_as_resolved": "0.65 eV"}, "hole barrier": {"bar": "missed, with an error in a change of substrate of 0.80 eV, against a bar of 0.40 and 1.71 for predicting no change", "least_change_taken_as_resolved": "0.8 eV"}}, "failed": {"a barrier's change between two metals on one substrate": "an error of 0.44 eV, against a bar of 0.40 and 0.38 for predicting no change", "work of separation": "an error in a change of 1.04 J/m², against a bar of 0.45 and 0.54 for predicting no change"}}, "known_limit": "Against measurements of liquid metals on crystals with a gap, this method's works of separation did worse than predicting no change. They are those of ideal, clean faces, and can be many times the measured ones, above all on diamond, SiC and nitrides. Our DFT code often warns that a k-mesh, which is shifted off Γ, lacks the crystal's symmetry. For 107 bulk crystals with that warning, the HSE06 gaps were within 0.1 eV of VASP's. Its effect on the slabs is untested.", "warnings": ["Nothing tests how far the two crystals would react in time, or whether this interface could be grown. Other faces, endings or oxygen contents can give very different values."], "caution": "Some of these results are doubtful; see the notes after them.", "substrate": {"formula": "CaF2", "space_group": "Fm-3m", "lattice_lengths_A": [5.427, 5.427, 5.427], "face": "(111)", "cells_in_the_ending": 1, "outer_planes_before_relaxing": "F, Ca at 0.8 Å, F at 1.6 Å", "on_the_relaxed_bare_face": "each element's outermost atom lies at a depth of 0.0 Å for F and 0.8 Å for Ca", "hse06_gap_eV": 9.49, "r2scan_rvv10_gap_without_spin_orbit_coupling_eV": 7.94, "spin_orbit_coupling_included": false, "bare_ionisation_energy_eV": 9.65, "bare_electron_affinity_eV": 0.16}, "film": {"formula": "Ba3SnO", "space_group": "Pm-3m", "lattice_lengths_A": [5.438, 5.438, 5.438], "face": "(111)", "cells_in_the_ending": 1, "outer_planes_before_relaxing": "O, Ba₃Sn at 1.6 Å", "on_the_relaxed_bare_face": "each element's outermost atom lies at a depth of 0.0 Å for O, 0.2 Å for Ba and 1.1 Å for Sn", "note": "The lattice lengths are the unstrained crystal's, and the bare levels the strained film's.", "bare_work_function_eV": 2.65}, "fit": "1 cell of Ba₃SnO(111) on 4 of CaF₂(111), with [01-1] along [10-1], in 51.0 Å² and 92 atoms; the film is strained by −0.2% and −0.2% in the plane and +0.2% along its normal", "values": {"electron_barrier_eV": 2.91, "hole_barrier_eV": 6.58, "work_of_separation_J_per_m2": 0.79, "shortest_distance_across_A": 2.25, "interface_dipole_eV": -0.43}, "standard_errors": {"work_of_separation_J_per_m2": 0.16, "electron_barrier_eV": 0.79, "hole_barrier_eV": 0.79, "interface_dipole_eV": 0.76, "shortest_distance_across_A": 0.36}, "definitions": {"electron_barrier_eV": "The substrate's conduction edge less the Fermi level.", "hole_barrier_eV": "The Fermi level less the substrate's valence edge.", "work_of_separation_J_per_m2": "The energy to part the interface into two relaxed slabs, with the film still strained.", "shortest_distance_across_A": "The shortest distance between an atom of the substrate and one of the film.", "interface_dipole_eV": "How far joining raises the film's levels against the substrate's, from where a common vacuum level puts them.", "standard_errors": "Rough allowances for tied endings, a field in a slab, charge in r²SCAN's bands or a semimetal's gap on the k-mesh. They aren't statistical, and leave out the method's own error."}, "search": ["the learned potential PET-MAD, with D3's dispersion, relaxed 32 placings of 2 pairs of endings, and has a work of separation of 0.90 J/m² for this one", "CaF₂ ends, before relaxing and in one cell of its face, in F, Ca at 0.8 Å, F at 1.6 Å", "Ba₃SnO ends, before relaxing and in one cell of its face, in O, Ba₃Sn at 1.6 Å"], "other_endings": ["in the same DFT with Ba₃SnO ending in Ba₃Sn, O at 1.6 Å, which ranks 0.33 J/m² behind: electron barrier 1.34 eV, hole barrier 8.15 eV, dipole +1.08 eV and work of separation 0.46 J/m², with a bare work function of 2.58 eV for Ba₃SnO and Ba–F nearest across (its joined cell's furthest atom, of F, moved 0.71 Å)", "another pair of endings ties with the first, in this ranking or in the potential's alone, so its values could have come first"], "bonding": "shortest distance across 2.25 Å (O–Ca, the film's atom first); contacts within 1.17 times their covalent radii and 0.7 Å of both atoms' shortest: O–Ca 2.0 per nm² at 2.25 Å, Ba–F 5.9 per nm² at 2.61 Å", "structure": {"cell_A": [[7.675, 0.0, 0.0], [-3.837, 6.647, 0.0], [0.0, 0.0, 43.2]], "symbols": "F Ca F F Ca F F Ca F F Ca F F Ca F F Ca F F Ca F F Ca F F Ca F F Ca F F Ca F F Ca F F Ca F F Ca F F Ca F F Ca F F Ca F F Ca F F Ca F F Ca F F Ca F F Ca F F Ca F F Ca F Ba Ba Ba Sn O Ba Ba Ba Sn O Ba Ba Ba Sn O Ba Ba Ba Sn O", "substrate_atoms": 72, "positions_from_the_learned_potential_A": [[0.0, 0.0, 6.78], [1.92, 1.11, 7.59], [0.0, 2.22, 8.38], [1.92, 1.11, 9.93], [-0.0, 2.21, 10.71], [3.84, 6.64, 11.5], [0.0, 2.22, 13.07], [0.0, 0.0, 13.85], [1.92, 1.11, 14.64], [0.0, 0.0, 16.2], [1.92, 1.11, 16.99], [0.0, 2.22, 17.77], [1.9, 1.12, 19.38], [-0.0, 2.22, 20.07], [3.84, 6.59, 20.94], [-0.0, 2.22, 22.38], [3.84, 6.64, 23.18], [1.63, 1.28, 24.3], [-1.91, 3.33, 6.78], [0.0, 4.43, 7.59], [-1.91, 5.54, 8.38], [0.0, 4.43, 9.93], [-1.92, 5.54, 10.71], [5.76, 3.32, 11.5], [-1.92, 5.54, 13.07], [-1.92, 3.32, 13.85], [0.0, 4.43, 14.64], [-1.92, 3.32, 16.2], [-0.0, 4.43, 16.99], [-1.92, 5.54, 17.77], [0.0, 4.42, 19.38], [-1.9, 5.55, 20.09], [5.7, 3.35, 20.95], [-1.82, 5.61, 22.62], [5.74, 3.33, 23.18], [-0.0, 4.12, 24.28], [3.84, 0.0, 6.78], [5.76, 1.11, 7.59], [3.84, 2.22, 8.38], [5.76, 1.11, 9.93], [3.83, 2.21, 10.71], [0.0, 6.64, 11.5], [3.84, 2.22, 13.07], [3.84, -0.0, 13.85], [5.76, 1.11, 14.64], [3.84, -0.0, 16.2], [5.76, 1.11, 16.99], [3.84, 2.22, 17.77], [5.77, 1.12, 19.38], [3.83, 2.19, 20.09], [3.84, 0.0, 20.93], [3.83, 2.09, 22.62], [0.01, 6.64, 23.55], [6.03, 1.27, 24.28], [1.92, 3.33, 6.78], [3.84, 4.43, 7.59], [1.92, 5.54, 8.38], [3.84, 4.43, 9.93], [1.92, 5.54, 10.71], [1.92, 3.32, 11.5], [1.92, 5.54, 13.07], [1.92, 3.32, 13.85], [3.84, 4.43, 14.64], [1.92, 3.32, 16.2], [3.84, 4.43, 16.99], [1.92, 5.54, 17.77], [3.84, 4.43, 19.36], [1.9, 5.55, 20.09], [1.97, 3.35, 20.95], [1.82, 5.6, 22.62], [1.93, 3.33, 23.18], [3.84, 4.43, 23.88], [0.02, 4.44, 36.42], [5.76, 1.1, 36.41], [1.94, 1.09, 36.41], [3.85, 4.43, 36.34], [0.01, 6.64, 35.15], [3.84, 2.24, 33.3], [-1.92, 5.53, 33.29], [1.94, 5.53, 33.29], [0.01, 2.22, 33.52], [3.84, 4.43, 31.78], [0.02, 0.04, 30.12], [1.91, 3.33, 30.11], [-1.9, 3.32, 30.11], [3.85, 0.0, 30.32], [0.01, 2.22, 28.68], [-0.01, 4.43, 26.83], [5.77, 1.08, 26.83], [1.94, 1.11, 26.84], [3.85, 4.42, 27.26], [0.01, 6.64, 25.87]], "relaxed_positions_A": [[0.0, 0.0, 6.78], [1.92, 1.11, 7.59], [0.0, 2.22, 8.38], [1.92, 1.11, 9.93], [-0.0, 2.21, 10.71], [3.84, 6.64, 11.5], [0.0, 2.22, 13.07], [0.0, 0.0, 13.85], [1.92, 1.11, 14.64], [0.0, 0.0, 16.2], [1.92, 1.11, 16.99], [0.0, 2.22, 17.77], [1.89, 1.13, 19.34], [-0.0, 2.22, 20.09], [3.84, 6.6, 20.92], [0.0, 2.22, 22.36], [3.84, 6.64, 23.19], [1.65, 1.26, 24.25], [-1.91, 3.33, 6.78], [0.0, 4.43, 7.59], [-1.91, 5.54, 8.38], [0.0, 4.43, 9.93], [-1.92, 5.54, 10.71], [5.76, 3.32, 11.5], [-1.92, 5.54, 13.07], [-1.92, 3.32, 13.85], [0.0, 4.43, 14.64], [-1.92, 3.32, 16.2], [0.0, 4.43, 16.99], [-1.92, 5.54, 17.77], [-0.0, 4.4, 19.34], [-1.9, 5.55, 20.12], [5.71, 3.35, 20.92], [-1.76, 5.63, 22.55], [5.74, 3.33, 23.19], [-0.0, 4.13, 24.24], [3.84, 0.0, 6.78], [5.76, 1.11, 7.59], [3.84, 2.22, 8.38], [5.76, 1.11, 9.93], [3.83, 2.21, 10.71], [0.0, 6.64, 11.5], [3.84, 2.22, 13.07], [3.84, 0.0, 13.85], [5.76, 1.11, 14.64], [3.84, 0.0, 16.2], [5.76, 1.11, 16.99], [3.84, 2.22, 17.77], [5.79, 1.13, 19.34], [3.84, 2.19, 20.12], [3.84, 0.0, 20.78], [3.83, 2.03, 22.55], [0.0, 6.64, 23.59], [6.02, 1.26, 24.24], [1.92, 3.33, 6.78], [3.84, 4.43, 7.59], [1.92, 5.54, 8.38], [3.84, 4.43, 9.93], [1.92, 5.54, 10.71], [1.92, 3.32, 11.5], [1.92, 5.54, 13.07], [1.92, 3.32, 13.85], [3.84, 4.43, 14.64], [1.92, 3.32, 16.2], [3.84, 4.43, 16.99], [1.92, 5.54, 17.77], [3.84, 4.43, 19.33], [1.9, 5.55, 20.12], [1.96, 3.35, 20.92], [1.76, 5.63, 22.55], [1.93, 3.33, 23.19], [3.84, 4.43, 23.56], [0.02, 4.44, 36.4], [5.76, 1.1, 36.38], [1.93, 1.09, 36.39], [3.85, 4.43, 36.32], [0.01, 6.64, 35.13], [3.84, 2.24, 33.28], [-1.92, 5.53, 33.27], [1.94, 5.52, 33.27], [0.01, 2.22, 33.5], [3.84, 4.43, 31.76], [0.02, 0.01, 30.07], [1.92, 3.33, 30.07], [-1.92, 3.31, 30.07], [3.84, 0.0, 30.31], [0.01, 2.21, 28.64], [-0.02, 4.43, 26.83], [5.77, 1.08, 26.84], [1.95, 1.12, 26.84], [3.84, 4.43, 27.23], [0.01, 6.64, 25.84]], "largest_force_eV_per_A": 0.042}, "notes_on_the_results": {"warnings": ["Ba₃SnO has few states at its Fermi level, which its faces, strain or doping can therefore move, and it's calculated without spin–orbit coupling. On this k-mesh its slab shows a gap of 0.20 eV, within which that level is unsure, and the standard errors allow half of it."]}, "run_times": ["structure search with the learned potential PET-MAD and D3 (92 atoms): 115 s on 16 vCPUs (Intel Xeon).", "r²SCAN+rVV10 potentials and edges of a bulk crystal in our DFT code (3 atoms): 9 s on 16 vCPUs (Intel Xeon).", "HSE06 band edges of a bulk crystal in our DFT code (3 atoms): 5 s on 16 vCPUs (Intel Xeon).", "r²SCAN+rVV10 relaxation of a slab in our DFT code, 3 runs (20 to 92 atoms): 128 to 2,621 s each on 16 vCPUs (Intel Xeon).", "r²SCAN+rVV10 single point of a slab in our DFT code (92 atoms): 1,290 s on 60 vCPUs (Intel Xeon).", "r²SCAN+rVV10 relaxation of a slab in our DFT code (72 atoms): 116 s on 16 vCPUs (Intel Xeon).", "r²SCAN+rVV10 single point of a slab in our DFT code, 2 runs (72 to 92 atoms): 223 to 314 s each on 60 vCPUs (Intel Xeon).", "r²SCAN+rVV10 single point of a slab in our DFT code, 2 runs (20 atoms): 222 to 289 s each on 16 vCPUs (Intel Xeon).", "r²SCAN+rVV10 relaxation of a slab in our DFT code (92 atoms): 1,838 s on 16 vCPUs (Intel Xeon)."]}